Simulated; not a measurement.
{"series": "Clusters of 4 atoms on monolayer MoTe₂", "what_changes": "the metal", "about": "These values are gathered from the members' own records, and the series may have further members that aren't given here. A pair of members is compared in the methods that have both. The methods disagree on it if two put it in opposite orders, each by more than any stated margin, and it's otherwise too close to tell if one is within that margin. Signs are counted likewise. A percentage is null where the mean size is within the margin. Agreement between methods doesn't show that they're right.", "quantities": [{"quantity": "heaped less flat, for the whole cluster (positive if flat is lower), in eV", "methods_and_checks": ["Slab DFT in our DFT code, on the lowest flat and heaped clusters that a search with learned potentials and DFT found. Each semilocal method relaxed those, and any hybrid's or VASP's values are single points. A positive binding is a gain. One that breaks or much stretches a bond of the slab counts as reacted, and is used only where no other was found, or where most clusters react. A cluster is heaped if an atom sits on top of others, or stands over 1.2 Å above one and clearly further from the slab, so an upright one counts. Any other is called flat, and can be tilted, puckered or even three-dimensional. Either may be a saddle. This method missed our own marks against measurements. In r²SCAN+rVV10, dimers' binding on metals had a median error of 47% (0.09 eV; always guessing the measured median gives 34%), too strong in 6 of 14, with the right sign in 10 of 11 changes over 0.1 eV. Lone atoms' binding, nearly all on metals, had a median error of 26% (0.53 eV; always guessing the measured median gives 15%), too strong in 21 of 26, with the right sign in 48 of 62 changes over 0.1 eV. Whether the flat cluster of six is the lower gave the observed wetting in 50 of 59 pairs, and wrongly said 'wets' in 9 and 'does not wet' in 0, while guessing that metals alone are wetted gets 50. No nitride, silica or passivated face was among these. The search can miss a form's lowest cluster, and the slab, its mesh or a sheet's cell can be too small. A search of twice the effort from another seed, on 25 random pairs whose surface mostly stays intact, ended over 0.1 eV lower for 8 of 129 structures and as much higher for 1 (by at most 1.2 eV, or 11% of that one's binding against free atoms). It found 6 forms that the first hadn't, and missed 3. With a denser mesh (and a metal one layer thicker) or a wider sheet, the binding per atom of 12 clusters of four against free atoms moved by at most 0.09 eV (2%). Heaped less flat moved by at most 0.11 eV (10% of its mean size), but for one case whose new search missed the lowest heap, by 2.0 eV."], "members": [{"member": "Al", "note": "Its own record lists doubts.", "r²SCAN+rVV10": 0.46, "rev-vdW-DF2": 0.64, "HSE06+D3(BJ)": 0.56, "r²SCAN+rVV10 in VASP": 0.46}, {"member": "Au", "note": "Its flat form's atoms differ in height by 1.2 Å, so that form isn't a level layer.", "r²SCAN+rVV10": -0.27, "PBEsol": -0.25, "rev-vdW-DF2": -0.29, "HSE06+D3(BJ)": -0.11}, {"member": "Bi", "note": "Its own record lists doubts.", "r²SCAN+rVV10": -1.4, "PBEsol": -1.64, "rev-vdW-DF2": -1.5, "HSE06+D3(BJ)": -1.32}, {"member": "Cu", "r²SCAN+rVV10": 0.03, "PBEsol": -0.1, "rev-vdW-DF2": 0.04, "HSE06+D3(BJ)": 0.05}, {"member": "Fe", "note": "Its flat form's atoms differ in height by 1.4 Å, so that form isn't a level layer. A reacted structure lies 4.9 eV lower in r²SCAN+rVV10. Its own record lists doubts.", "r²SCAN+rVV10": -0.13, "HSE06+D3(BJ)": 0.39}, {"member": "In", "note": "Its own record lists doubts.", "r²SCAN+rVV10": 0.67, "PBEsol": 0.53, "rev-vdW-DF2": 0.59, "HSE06+D3(BJ)": 0.7}, {"member": "Ir", "note": "Its flat form's atoms differ in height by 0.8 Å, so that form isn't a level layer. A reacted structure lies 2.7 eV lower in r²SCAN+rVV10. Its own record lists doubts.", "r²SCAN+rVV10": -1.26, "PBEsol": -1.18, "rev-vdW-DF2": -1.05, "HSE06+D3(BJ)": -1.34}, {"member": "Mg", "note": "Its own record lists doubts.", "r²SCAN+rVV10": 0.0, "PBEsol": 0.27, "rev-vdW-DF2": 0.27, "HSE06+D3(BJ)": -0.13, "r²SCAN+rVV10 in VASP": 0.01}, {"member": "Mn", "note": "A reacted structure lies 4.3 eV lower in r²SCAN+rVV10. Its own record lists doubts.", "r²SCAN+rVV10": -0.05, "PBEsol": -0.38, "rev-vdW-DF2": -0.28, "HSE06+D3(BJ)": 0.29}, {"member": "Mo", "note": "A reacted structure lies 8.8 eV lower in r²SCAN+rVV10. Its own record lists doubts.", "r²SCAN+rVV10": -0.39, "PBEsol": -0.75, "rev-vdW-DF2": -0.54, "HSE06+D3(BJ)": -0.41, "r²SCAN+rVV10 in VASP": -0.38}, {"member": "Nb", "note": "Its own record lists doubts.", "r²SCAN+rVV10": -0.5, "PBEsol": -0.58, "rev-vdW-DF2": -0.51, "HSE06+D3(BJ)": -0.69}, {"member": "Ni", "note": "Its flat form's atoms differ in height by 1.4 Å, so that form isn't a level layer. Its heaped form reaches 1.7 Å deeper than the flat one, into the surface or a hollow of it, and so isn't a mound on top. A reacted structure lies 1.0 eV lower in r²SCAN+rVV10. Its own record lists doubts.", "r²SCAN+rVV10": 1.29, "PBEsol": 1.12, "HSE06+D3(BJ)": 1.18}, {"member": "Pd", "note": "A reacted structure lies 0.9 eV lower in r²SCAN+rVV10. Its own record lists doubts.", "r²SCAN+rVV10": -0.04, "PBEsol": 0.02, "rev-vdW-DF2": -0.08, "HSE06+D3(BJ)": 0.28}, {"member": "Pt", "note": "Its own record lists doubts.", "r²SCAN+rVV10": -0.88, "PBEsol": -0.7, "rev-vdW-DF2": -0.7, "HSE06+D3(BJ)": -0.93}, {"member": "Re", "note": "Its flat form's atoms differ in height by 0.8 Å, so that form isn't a level layer. A reacted structure lies 9.0 eV lower in r²SCAN+rVV10. Its own record lists doubts.", "r²SCAN+rVV10": -0.89, "PBEsol": -0.93, "rev-vdW-DF2": -0.72, "HSE06+D3(BJ)": -0.09}, {"member": "Rh", "note": "Its flat form's atoms differ in height by 1.1 Å, so that form isn't a level layer. Its own record lists doubts.", "r²SCAN+rVV10": -0.02, "PBEsol": 0.03, "rev-vdW-DF2": 0.0, "HSE06+D3(BJ)": -0.05}, {"member": "Ru", "note": "Its flat form's atoms differ in height by 1.0 Å, so that form isn't a level layer. A reacted structure lies 7.2 eV lower in r²SCAN+rVV10. Its own record lists doubts.", "r²SCAN+rVV10": -0.25, "PBEsol": -0.49, "rev-vdW-DF2": -0.49, "HSE06+D3(BJ)": 0.5}, {"member": "Sb", "r²SCAN+rVV10": -1.58, "PBEsol": -1.75, "rev-vdW-DF2": -1.61, "HSE06+D3(BJ)": -1.45}, {"member": "Sn", "note": "In PBEsol its lone adatom is another, from a wider search. Its own record lists doubts.", "r²SCAN+rVV10": 0.72, "PBEsol": 0.6, "rev-vdW-DF2": 0.7, "HSE06+D3(BJ)": 0.85}, {"member": "Ta", "note": "Its flat form's atoms differ in height by 1.0 Å, so that form isn't a level layer. Its own record lists doubts.", "r²SCAN+rVV10": -0.91, "PBEsol": -0.77, "rev-vdW-DF2": -0.69, "HSE06+D3(BJ)": -1.32}, {"member": "Ti", "note": "A reacted structure lies 3.3 eV lower in r²SCAN+rVV10. Its own record lists doubts.", "r²SCAN+rVV10": -0.47, "PBEsol": -0.09, "rev-vdW-DF2": -0.32, "HSE06+D3(BJ)": 0.41}, {"member": "W", "note": "A reacted structure lies 9.8 eV lower in r²SCAN+rVV10. Its own record lists doubts.", "r²SCAN+rVV10": -0.83, "PBEsol": -1.06, "rev-vdW-DF2": -0.84, "HSE06+D3(BJ)": -0.82}, {"member": "Zn", "r²SCAN+rVV10": -0.03, "PBEsol": 0.01, "rev-vdW-DF2": 0.05, "HSE06+D3(BJ)": 0.24}]}, {"quantity": "binding per atom, against lone adatoms, in eV", "methods_and_checks": ["Slab DFT in our DFT code, on the lowest flat and heaped clusters that a search with learned potentials and DFT found. Each semilocal method relaxed those, and any hybrid's or VASP's values are single points. A positive binding is a gain. One that breaks or much stretches a bond of the slab counts as reacted, and is used only where no other was found, or where most clusters react. A cluster is heaped if an atom sits on top of others, or stands over 1.2 Å above one and clearly further from the slab, so an upright one counts. Any other is called flat, and can be tilted, puckered or even three-dimensional. Either may be a saddle. This method missed our own marks against measurements. In r²SCAN+rVV10, dimers' binding on metals had a median error of 47% (0.09 eV; always guessing the measured median gives 34%), too strong in 6 of 14, with the right sign in 10 of 11 changes over 0.1 eV. Lone atoms' binding, nearly all on metals, had a median error of 26% (0.53 eV; always guessing the measured median gives 15%), too strong in 21 of 26, with the right sign in 48 of 62 changes over 0.1 eV. Whether the flat cluster of six is the lower gave the observed wetting in 50 of 59 pairs, and wrongly said 'wets' in 9 and 'does not wet' in 0, while guessing that metals alone are wetted gets 50. No nitride, silica or passivated face was among these. The search can miss a form's lowest cluster, and the slab, its mesh or a sheet's cell can be too small. A search of twice the effort from another seed, on 25 random pairs whose surface mostly stays intact, ended over 0.1 eV lower for 8 of 129 structures and as much higher for 1 (by at most 1.2 eV, or 11% of that one's binding against free atoms). It found 6 forms that the first hadn't, and missed 3. With a denser mesh (and a metal one layer thicker) or a wider sheet, the binding per atom of 12 clusters of four against free atoms moved by at most 0.09 eV (2%). Heaped less flat moved by at most 0.11 eV (10% of its mean size), but for one case whose new search missed the lowest heap, by 2.0 eV."], "members": [{"member": "Al", "note": "Its own record lists doubts.", "r²SCAN+rVV10": 0.7, "PBEsol": 0.72, "rev-vdW-DF2": 0.69, "HSE06+D3(BJ)": 0.41}, {"member": "Au", "note": "Its flat form's atoms differ in height by 1.2 Å, so that form isn't a level layer.", "r²SCAN+rVV10": 1.01, "PBEsol": 0.93, "rev-vdW-DF2": 0.91, "HSE06+D3(BJ)": 0.88}, {"member": "Bi", "note": "Its own record lists doubts.", "r²SCAN+rVV10": 1.76, "PBEsol": 2.03, "rev-vdW-DF2": 1.94, "HSE06+D3(BJ)": 1.72}, {"member": "Cu", "r²SCAN+rVV10": 0.61, "PBEsol": 0.66, "rev-vdW-DF2": 0.71, "HSE06+D3(BJ)": 0.47}, {"member": "Fe", "note": "In r²SCAN+rVV10 the lone adatom has sunk into the surface, while 4 of the 4 atoms of the cluster that the energies use lie over 1.5 Å higher. So its bindings against lone adatoms include the cost of bringing those up, and don't say how atoms bind when they meet on top of the surface. Its flat form's atoms differ in height by 1.4 Å, so that form isn't a level layer. A reacted structure lies 4.9 eV lower in r²SCAN+rVV10. Its own record lists doubts.", "r²SCAN+rVV10": -0.95, "PBEsol": -0.99, "rev-vdW-DF2": -0.88, "HSE06+D3(BJ)": -0.83}, {"member": "In", "note": "Its own record lists doubts.", "r²SCAN+rVV10": 0.47, "PBEsol": 0.57, "rev-vdW-DF2": 0.52, "HSE06+D3(BJ)": 0.16}, {"member": "Ir", "note": "Its flat form's atoms differ in height by 0.8 Å, so that form isn't a level layer. A reacted structure lies 2.7 eV lower in r²SCAN+rVV10. Its own record lists doubts.", "r²SCAN+rVV10": 1.17, "PBEsol": 1.18, "rev-vdW-DF2": 1.18, "HSE06+D3(BJ)": 1.05}, {"member": "Mg", "note": "Its own record lists doubts.", "r²SCAN+rVV10": 0.4, "PBEsol": 0.4, "rev-vdW-DF2": 0.27}, {"member": "Mn", "note": "In r²SCAN+rVV10 the lone adatom has sunk into the surface, while 4 of the 4 atoms of the cluster that the energies use lie over 1.5 Å higher. So its bindings against lone adatoms include the cost of bringing those up, and don't say how atoms bind when they meet on top of the surface. A reacted structure lies 4.3 eV lower in r²SCAN+rVV10. Its own record lists doubts.", "r²SCAN+rVV10": -0.83, "PBEsol": -1.31, "rev-vdW-DF2": -1.22, "HSE06+D3(BJ)": -0.32}, {"member": "Mo", "note": "In r²SCAN+rVV10 the lone adatom has sunk into the surface, while 4 of the 4 atoms of the cluster that the energies use lie over 1.5 Å higher. So its bindings against lone adatoms include the cost of bringing those up, and don't say how atoms bind when they meet on top of the surface. A reacted structure lies 8.8 eV lower in r²SCAN+rVV10. Its own record lists doubts.", "r²SCAN+rVV10": -0.51, "PBEsol": -0.15, "rev-vdW-DF2": -0.27, "HSE06+D3(BJ)": -1.01}, {"member": "Nb", "note": "Its own record lists doubts.", "r²SCAN+rVV10": 1.77, "HSE06+D3(BJ)": 1.68}, {"member": "Ni", "note": "In r²SCAN+rVV10 the lone adatom has sunk into the surface, while 1 of the 4 atoms of the cluster that the energies use lies over 1.5 Å higher. So its bindings against lone adatoms include the cost of bringing those up, and don't say how atoms bind when they meet on top of the surface. Its flat form's atoms differ in height by 1.4 Å, so that form isn't a level layer. Its heaped form reaches 1.7 Å deeper than the flat one, into the surface or a hollow of it, and so isn't a mound on top. A reacted structure lies 1.0 eV lower in r²SCAN+rVV10. Its own record lists doubts.", "r²SCAN+rVV10": -0.2, "PBEsol": -0.18, "rev-vdW-DF2": -0.17, "HSE06+D3(BJ)": -0.29}, {"member": "Pd", "note": "A reacted structure lies 0.9 eV lower in r²SCAN+rVV10. Its own record lists doubts.", "r²SCAN+rVV10": 0.16, "PBEsol": 0.16, "rev-vdW-DF2": 0.18, "HSE06+D3(BJ)": 0.1}, {"member": "Pt", "note": "Its own record lists doubts.", "r²SCAN+rVV10": 0.56, "PBEsol": 0.54, "rev-vdW-DF2": 0.55, "HSE06+D3(BJ)": 0.41}, {"member": "Re", "note": "In r²SCAN+rVV10 the lone adatom has sunk into the surface, while 4 of the 4 atoms of the cluster that the energies use lie over 1.5 Å higher. So its bindings against lone adatoms include the cost of bringing those up, and don't say how atoms bind when they meet on top of the surface. Its flat form's atoms differ in height by 0.8 Å, so that form isn't a level layer. A reacted structure lies 9.0 eV lower in r²SCAN+rVV10. Its own record lists doubts.", "r²SCAN+rVV10": -0.73, "PBEsol": -0.26, "rev-vdW-DF2": -0.39}, {"member": "Rh", "note": "Its flat form's atoms differ in height by 1.1 Å, so that form isn't a level layer. Its own record lists doubts.", "r²SCAN+rVV10": 0.63, "PBEsol": 0.65, "rev-vdW-DF2": 0.67, "HSE06+D3(BJ)": 0.51}, {"member": "Ru", "note": "In r²SCAN+rVV10 the lone adatom has sunk into the surface, while 4 of the 4 atoms of the cluster that the energies use lie over 1.5 Å higher. So its bindings against lone adatoms include the cost of bringing those up, and don't say how atoms bind when they meet on top of the surface. Its flat form's atoms differ in height by 1.0 Å, so that form isn't a level layer. A reacted structure lies 7.2 eV lower in r²SCAN+rVV10. Its own record lists doubts.", "r²SCAN+rVV10": -0.35, "PBEsol": -0.16, "rev-vdW-DF2": -0.23, "HSE06+D3(BJ)": -0.58}, {"member": "Sb", "r²SCAN+rVV10": 2.01, "PBEsol": 2.09, "rev-vdW-DF2": 1.99, "HSE06+D3(BJ)": 1.9}, {"member": "Sn", "note": "In PBEsol its lone adatom is another, from a wider search. Its own record lists doubts.", "r²SCAN+rVV10": 1.33, "PBEsol": 1.44, "rev-vdW-DF2": 1.36}, {"member": "Ta", "note": "Its flat form's atoms differ in height by 1.0 Å, so that form isn't a level layer. Its own record lists doubts.", "r²SCAN+rVV10": 2.48, "HSE06+D3(BJ)": 2.51}, {"member": "Ti", "note": "A reacted structure lies 3.3 eV lower in r²SCAN+rVV10. Its own record lists doubts.", "r²SCAN+rVV10": 0.98, "HSE06+D3(BJ)": 0.8}, {"member": "W", "note": "In r²SCAN+rVV10 the lone adatom has sunk into the surface, while 4 of the 4 atoms of the cluster that the energies use lie over 1.5 Å higher. So its bindings against lone adatoms include the cost of bringing those up, and don't say how atoms bind when they meet on top of the surface. A reacted structure lies 9.8 eV lower in r²SCAN+rVV10. Its own record lists doubts.", "r²SCAN+rVV10": -0.64, "PBEsol": -0.2, "rev-vdW-DF2": -0.3, "HSE06+D3(BJ)": -1.19}, {"member": "Zn", "r²SCAN+rVV10": 0.31, "PBEsol": 0.31, "rev-vdW-DF2": 0.15, "HSE06+D3(BJ)": 0.08}]}, {"quantity": "energy per atom over the bulk metal, in eV", "methods_and_checks": ["Slab DFT in our DFT code, on the lowest flat and heaped clusters that a search with learned potentials and DFT found. Each semilocal method relaxed those, and any hybrid's or VASP's values are single points. A positive binding is a gain. One that breaks or much stretches a bond of the slab counts as reacted, and is used only where no other was found, or where most clusters react. A cluster is heaped if an atom sits on top of others, or stands over 1.2 Å above one and clearly further from the slab, so an upright one counts. Any other is called flat, and can be tilted, puckered or even three-dimensional. Either may be a saddle. This method missed our own marks against measurements. In r²SCAN+rVV10, dimers' binding on metals had a median error of 47% (0.09 eV; always guessing the measured median gives 34%), too strong in 6 of 14, with the right sign in 10 of 11 changes over 0.1 eV. Lone atoms' binding, nearly all on metals, had a median error of 26% (0.53 eV; always guessing the measured median gives 15%), too strong in 21 of 26, with the right sign in 48 of 62 changes over 0.1 eV. Whether the flat cluster of six is the lower gave the observed wetting in 50 of 59 pairs, and wrongly said 'wets' in 9 and 'does not wet' in 0, while guessing that metals alone are wetted gets 50. No nitride, silica or passivated face was among these. The search can miss a form's lowest cluster, and the slab, its mesh or a sheet's cell can be too small. A search of twice the effort from another seed, on 25 random pairs whose surface mostly stays intact, ended over 0.1 eV lower for 8 of 129 structures and as much higher for 1 (by at most 1.2 eV, or 11% of that one's binding against free atoms). It found 6 forms that the first hadn't, and missed 3. With a denser mesh (and a metal one layer thicker) or a wider sheet, the binding per atom of 12 clusters of four against free atoms moved by at most 0.09 eV (2%). Heaped less flat moved by at most 0.11 eV (10% of its mean size), but for one case whose new search missed the lowest heap, by 2.0 eV."], "members": [{"member": "Al", "note": "Its own record lists doubts.", "r²SCAN+rVV10": 1.6, "PBEsol": 1.52, "rev-vdW-DF2": 1.33}, {"member": "Au", "note": "Its flat form's atoms differ in height by 1.2 Å, so that form isn't a level layer.", "r²SCAN+rVV10": 1.42, "PBEsol": 1.32, "rev-vdW-DF2": 1.19}, {"member": "Cu", "r²SCAN+rVV10": 1.77, "PBEsol": 1.67, "rev-vdW-DF2": 1.53}, {"member": "Fe", "note": "Its flat form's atoms differ in height by 1.4 Å, so that form isn't a level layer. A reacted structure lies 4.9 eV lower in r²SCAN+rVV10. Its own record lists doubts.", "r²SCAN+rVV10": 2.37, "PBEsol": 2.33, "rev-vdW-DF2": 2.2}, {"member": "Ir", "note": "Its flat form's atoms differ in height by 0.8 Å, so that form isn't a level layer. A reacted structure lies 2.7 eV lower in r²SCAN+rVV10. Its own record lists doubts.", "r²SCAN+rVV10": 2.97, "PBEsol": 2.93, "rev-vdW-DF2": 2.88}, {"member": "Mg", "note": "Its own record lists doubts.", "r²SCAN+rVV10": 1.07, "PBEsol": 0.93, "rev-vdW-DF2": 0.81}, {"member": "Mo", "note": "A reacted structure lies 8.8 eV lower in r²SCAN+rVV10. Its own record lists doubts.", "r²SCAN+rVV10": 3.25, "PBEsol": 3.16, "rev-vdW-DF2": 3.08}, {"member": "Nb", "note": "Its own record lists doubts.", "r²SCAN+rVV10": 2.84, "PBEsol": 2.84, "rev-vdW-DF2": 2.77}, {"member": "Ni", "note": "Its flat form's atoms differ in height by 1.4 Å, so that form isn't a level layer. Its heaped form reaches 1.7 Å deeper than the flat one, into the surface or a hollow of it, and so isn't a mound on top. A reacted structure lies 1.0 eV lower in r²SCAN+rVV10. Its own record lists doubts.", "r²SCAN+rVV10": 1.11, "PBEsol": 1.06, "rev-vdW-DF2": 1.03}, {"member": "Pd", "note": "A reacted structure lies 0.9 eV lower in r²SCAN+rVV10. Its own record lists doubts.", "r²SCAN+rVV10": 1.42, "PBEsol": 1.33, "rev-vdW-DF2": 1.32}, {"member": "Pt", "note": "Its own record lists doubts.", "r²SCAN+rVV10": 1.94, "PBEsol": 1.87, "rev-vdW-DF2": 1.84}, {"member": "Re", "note": "Its flat form's atoms differ in height by 0.8 Å, so that form isn't a level layer. A reacted structure lies 9.0 eV lower in r²SCAN+rVV10. Its own record lists doubts.", "r²SCAN+rVV10": 3.9, "PBEsol": 3.77, "rev-vdW-DF2": 3.71}, {"member": "Rh", "note": "Its flat form's atoms differ in height by 1.1 Å, so that form isn't a level layer. Its own record lists doubts.", "r²SCAN+rVV10": 2.09, "PBEsol": 2.1, "rev-vdW-DF2": 2.07}, {"member": "Ru", "note": "Its flat form's atoms differ in height by 1.0 Å, so that form isn't a level layer. A reacted structure lies 7.2 eV lower in r²SCAN+rVV10. Its own record lists doubts.", "r²SCAN+rVV10": 2.89, "PBEsol": 2.88, "rev-vdW-DF2": 2.84}, {"member": "Ta", "note": "Its flat form's atoms differ in height by 1.0 Å, so that form isn't a level layer. Its own record lists doubts.", "r²SCAN+rVV10": 3.38, "PBEsol": 3.31, "rev-vdW-DF2": 3.22}, {"member": "Ti", "note": "A reacted structure lies 3.3 eV lower in r²SCAN+rVV10. Its own record lists doubts.", "r²SCAN+rVV10": 2.08, "PBEsol": 2.17, "rev-vdW-DF2": 2.12}, {"member": "W", "note": "A reacted structure lies 9.8 eV lower in r²SCAN+rVV10. Its own record lists doubts.", "r²SCAN+rVV10": 4.01, "PBEsol": 3.81, "rev-vdW-DF2": 3.7}, {"member": "Zn", "r²SCAN+rVV10": 1.17, "PBEsol": 1.07, "rev-vdW-DF2": 0.8}], "agreement": {"margin": 0.04, "all methods": {"on_each_member's_sign": {"agree": 18, "disagree": 0}, "on_each_pair's_order": {"agree": 144, "disagree": 1, "too_close_to_tell": 8}}, "PBEsol against r²SCAN+rVV10": {"on_each_member's_sign": {"agree": 18, "disagree": 0}, "on_each_pair's_order": {"agree": 147, "disagree": 0, "too_close_to_tell": 6}, "mean_difference": -0.0672, "mean_absolute_difference_as_percent_of_the_mean_size": 3.4, "mean_absolute_difference_in_changes_between_members_as_percent_of_their_mean_size": 6.5}, "rev-vdW-DF2 against r²SCAN+rVV10": {"on_each_member's_sign": {"agree": 18, "disagree": 0}, "on_each_pair's_order": {"agree": 145, "disagree": 1, "too_close_to_tell": 7}, "mean_difference": -0.158, "mean_absolute_difference_as_percent_of_the_mean_size": 7.1, "mean_absolute_difference_in_changes_between_members_as_percent_of_their_mean_size": 11.4}}}]}